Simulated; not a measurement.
{"series": "Adsorption of the compounds M(NMe2)4 on amorphous HfO₂ with 6.7 F per nm²", "what_changes": "the central atom M", "about": "These values are gathered from the members' own records, and the series may have further members that aren't given here. A pair of members is compared in the methods that have both. The methods disagree on it if two put it in opposite orders, each by more than any stated margin, and it's otherwise too close to tell if one is within that margin. Signs are counted likewise. A percentage is null where the mean size is within the margin. Agreement between methods doesn't show that they're right.", "quantities": [{"quantity": "adsorption energy, in eV", "methods_and_checks": ["Plane-wave PAW DFT, with one adsorbate in a periodic slab's cell. A learned potential proposed the poses, r²SCAN+rVV10 relaxed the best, and the other functionals took its lowest structure, which they relaxed again on metals and left as it was elsewhere, so another form may be lower in them. Each value is for the lowest structure found in which the adsorbate stays whole, counted from the clean slab and the free adsorbate, and is negative for binding. A member that reacted in every start, or in effect in its lowest structure, is missing. Reactions weren't searched for and no barrier was calculated, so a member with no remark on a lower product may be only metastable too. Members can also differ in their cell, as each one's coverage shows, and unlike surfaces in their slab's thickness and in how fully they're ended."], "members": [{"member": "Zr(NMe2)4", "note": "0.8 per nm²; N bonded to the surface's Hf at 2.39 Å, reaching below the outermost atoms; counted from a metastable form of the clean slab; its class is unchecked against measurements", "r²SCAN+rVV10": -3.0, "rev-vdW-DF2": -2.39, "RPBE-D3": -2.36, "HSE06-D3": -3.0, "ωB97M-V": -3.09}, {"member": "Sn(NMe2)4", "note": "0.8 per nm²; N bonded to the surface's Hf at 2.46 Å, reaching below the outermost atoms; counted from a metastable form of the clean slab; its class is unchecked against measurements", "r²SCAN+rVV10": -2.95, "rev-vdW-DF2": -2.41, "RPBE-D3": -2.36, "HSE06-D3": -2.9, "ωB97M-V": -3.03}, {"member": "Hf(NMe2)4", "note": "0.8 per nm²; Hf bonded to the surface's F at 2.24 Å, reaching below the outermost atoms; counted from a metastable form of the clean slab; its class is unchecked against measurements", "r²SCAN+rVV10": -2.92, "rev-vdW-DF2": -2.3, "RPBE-D3": -2.3, "HSE06-D3": -2.92, "ωB97M-V": -3.04}], "agreement": {"margin": 0.05, "all methods": {"on_each_member's_sign": {"agree": 3, "disagree": 0}, "on_each_pair's_order": {"agree": 0, "disagree": 0, "too_close_to_tell": 3}}, "rev-vdW-DF2 against r²SCAN+rVV10": {"on_each_member's_sign": {"agree": 3, "disagree": 0}, "on_each_pair's_order": {"agree": 1, "disagree": 0, "too_close_to_tell": 2}, "mean_difference": 0.59, "mean_absolute_difference_as_percent_of_the_mean_size": 20.0, "mean_absolute_difference_in_changes_between_members_as_percent_of_their_mean_size": 100.0}, "RPBE-D3 against r²SCAN+rVV10": {"on_each_member's_sign": {"agree": 3, "disagree": 0}, "on_each_pair's_order": {"agree": 1, "disagree": 0, "too_close_to_tell": 2}, "mean_difference": 0.617, "mean_absolute_difference_as_percent_of_the_mean_size": 20.9, "mean_absolute_difference_in_changes_between_members_as_percent_of_their_mean_size": 62.5}, "HSE06-D3 against r²SCAN+rVV10": {"on_each_member's_sign": {"agree": 3, "disagree": 0}, "on_each_pair's_order": {"agree": 1, "disagree": 0, "too_close_to_tell": 2}, "mean_difference": 0.0167, "mean_absolute_difference_as_percent_of_the_mean_size": 0.6, "mean_absolute_difference_in_changes_between_members_as_percent_of_their_mean_size": 62.5}, "ωB97M-V against r²SCAN+rVV10": {"on_each_member's_sign": {"agree": 3, "disagree": 0}, "on_each_pair's_order": {"agree": 0, "disagree": 0, "too_close_to_tell": 3}, "mean_difference": -0.0967, "mean_absolute_difference_as_percent_of_the_mean_size": 3.3, "mean_absolute_difference_in_changes_between_members_as_percent_of_their_mean_size": 50.0}}}]}